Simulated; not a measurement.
{"formula": "Ca6Ag2Sn7", "space_group": "C2/m", "property": "plasma frequency and Fermi velocity", "method": {"name": "r²SCAN", "program": "The DFT code and BoltzTraP2 26.3.1", "known_error": "In our tests on 28 metals, its plasma frequencies missed the measured ones by 13% in the median and were mostly too high, most of all in the magnets Fe and FeSn, at 1.7 and 2.6 times the measured."}, "notes": ["BoltzTraP2 interpolated the bands from 1065 irreducible k-points. The sums over the Fermi surface are at 300 K, without spin–orbit coupling. The plasma frequency is Drude's, unscreened. All electrons are taken to have one mean free path λ, which isn't calculated. Correlations that make electrons heavier are left out."], "structure": {"cell": {"a": 14.493, "b": 4.629, "c": 12.563, "beta": 93.97}, "sites": [["Ca", "4i", 0.1944, 0, 0.7924], ["Ca", "4i", 0.3652, 0, 0.4959], ["Ca", "4i", 0.4603, 0, 0.7957], ["Ag", "4i", 0.1742, 0, 0.115], ["Sn", "2a", 0, 0, 0], ["Sn", "4i", 0.009, 0, 0.6171], ["Sn", "4i", 0.1831, 0, 0.3339], ["Sn", "4i", 0.3492, 0, 0.0236]], "relaxed_in": "r²SCAN", "starting_structure": "a guess, made by putting other elements into another crystal's structure, and relaxing or resizing it with learned potentials"}, "values": {"plasma_frequency_eV": 3.39, "rms_fermi_velocity_1e5_m_per_s": 6.89, "resistivity_times_mean_free_path_1e-16_ohm_m2": 32.8, "lowest_plasma_frequency_eV": 0.89, "highest_plasma_frequency_eV": 4.39, "resistivity_times_mean_free_path_along_best_axis_1e-16_ohm_m2": 18.0, "resistivity_times_mean_free_path_along_worst_axis_1e-16_ohm_m2": 278}, "ground_state": {"method": "r²SCAN", "program": "dft", "energy_above_hull_meV_per_atom": 25, "magnetic_order": "none"}, "notes_on_the_results": {"notes": ["The plasma frequency is 4.39 eV along b, 3.79 along a and 0.89 normal to the ab plane, with a root mean square of 3.39. On their own k-mesh, these sums have 0.26 states per eV and atom at the Fermi level.", "The resistivity times λ is 18.0 × 10⁻¹⁶ Ω m² along b, 30.9 along a and 278 normal to the ab plane, with a harmonic mean of 32.8."]}, "run_times": {"this_property": ["r²SCAN single point with band energies, 7 runs (15 atoms, 108 k-points): from 21 s (bands at 58 k-points) to 82 s (bands at 1,065 k-points) on 16 vCPUs (AMD EPYC), summing to 5.0 min.", "BoltzTraP2, band interpolation and Boltzmann transport, 4 runs (15 atoms, 6 bands): from 4 s (58 irreducible k-points) to 7 s (1,065 irreducible k-points) on 4 vCPUs (Intel Xeon), summing to 20 s.", "Together these used 81 vCPU-minutes."]}}